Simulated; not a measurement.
{"formula": "BaTiTe3", "space_group": "P6_3/mmc", "property": "Bader charges", "method": {"name": "r²SCAN+rVV10, with Bader's analysis of the density", "program": "our DFT code", "known_error": "In our tests on over 100 crystals, our DFT code's and VASP's mean charges of an element differed by 0.01 e in the median, and by about 0.3 e at most, in perchlorates, where our DFT code's match a calculation with all the electrons."}, "notes": ["A Bader charge is not an oxidation state: in a salt it's usually smaller, and in an alloy it also counts how the atoms share the space.", "Our own script averages the atoms' charges, and gives any maximum of the density on a bond between two like atoms of a non-metal or metalloid to those atoms.", "Electrons between the atoms, as in an electride, count as an atom's unless the density has a maximum there.", "The values leave out spin–orbit coupling."], "structure": {"cell": {"a": 7.621, "c": 6.327}, "sites": [["Ba", "2c", "1/3", "2/3", 0.25], ["Ti", "2a", 0, 0, 0], ["Te", "6h", 0.828, 0.656, 0.25]], "relaxed_in": "r²SCAN+rVV10", "starting_structure": "a guess, made by putting other elements into another crystal's structure, and relaxing or resizing it with learned potentials"}, "values": {"mean_charges_e": {"Ba": 1.48, "Ti": 1.48, "Te": -0.99}, "mean_basin_volumes_Å3": {"Ba": 29.5, "Ti": 10.8, "Te": 39.6}}, "ground_state": {"method": "r²SCAN+rVV10", "program": "our DFT code", "energy_above_hull_meV_per_atom": 66, "magnetic_order": "none"}, "run_times": {"this_property": ["Our DFT code, r²SCAN+rVV10 single point with Bader charges (10 atoms, 392 k-points): 40 s on 4 vCPUs (AMD EPYC)."]}}